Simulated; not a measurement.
{"series": "Single impacts of Ar at 50 eV on bare faces of the class: layered, along the normal, aimed at a point 0.1 Å from the highest atom of the first element in the host's formula", "what_changes": "the material or face, and with it the cell", "about": "These values are gathered from the members' own records, and the series may have further members that aren't given here. A pair of members is compared in the methods that have both. The methods disagree on it if two put it in opposite orders, each by more than any stated margin, and it's otherwise too close to tell if one is within that margin. Signs are counted likewise. A percentage is null where the mean size is within the margin. Agreement between methods doesn't show that they're right.", "quantities": [{"quantity": "the share of its energy that the projectile takes away, in %", "methods_and_checks": [{"for": ["a free monolayer of h-BN", "a monolayer of MoS₂", "a monolayer of WSe₂", "a monolayer of WS₂"], "about": "Each value is from one trajectory of a neutral atom into a slab at rest, by Born–Oppenheimer dynamics in VASP in the functional that is named. It hasn't been checked against measurements. The periodic cells are small, which can change what leaves and the damage. Such cells were tested against much larger ones with Ar, on a learned potential. Where either cell lost an atom off its top, both lost as many in about 70%. The counts of broken bonds differed by 28% of their mean. Bonds are judged by distance."}, {"for": ["a free sheet of graphene"], "about": "Each value is from one trajectory of a neutral atom into a slab at rest, by Born–Oppenheimer dynamics in VASP in the functional that is named. In r²SCAN this method passed our check against measured scattering and trapping of noble gases on graphite, which doesn't test damage or sputtering. The periodic cells are small, which can change what leaves and the damage. Such cells were tested against much larger ones with Ar, on a learned potential. Where either cell lost an atom off its top, both lost as many in about 70%. The counts of broken bonds differed by 28% of their mean. Bonds are judged by distance."}], "members": [{"member": "a free monolayer of h-BN", "note": "In r²SCAN: The Ar is reflected, and keeps 1.36 eV (2.7% of its energy). Knocked out through the back: B. Once relaxed, the slab's remaining atoms are within 0.3 Å of their places, and no bond between them is broken or new. Its own record lists a doubt.", "r²SCAN": 2.7}, {"member": "a free sheet of graphene", "note": "In r²SCAN: The Ar is reflected, and keeps 2.04 eV (4.1% of its energy). Knocked out through the back: C. Once relaxed, the slab's remaining atoms are within 0.3 Å of their places, and no bond between them is broken or new. Its own record lists a doubt.", "r²SCAN": 4.1}, {"member": "a monolayer of MoS₂", "note": "In r²SCAN: The Ar is reflected, and keeps 7.64 eV (15.3% of its energy). Knocked out through the back: Mo. Once relaxed, atoms of the slab that have moved by over 1 Å: none. The furthest move is 0.68 Å. Bonds between its remaining atoms that are broken: none. New ones: 1 S–S (2.05 Å). Its own record lists a doubt.", "r²SCAN": 15.3}, {"member": "a monolayer of WSe₂", "note": "In r²SCAN: The Ar is reflected, and keeps 17.39 eV (34.8% of its energy). Nothing else leaves within 787 fs. Once relaxed, atoms of the slab that have moved by over 1 Å: 1 W and 4 Se (the deepest began 3.3 Å beneath the host's top), of which 2 took a like atom's place. The furthest move is 7.29 Å. Bonds between its remaining atoms that are broken: 8 W–Se. New ones: 1 Se–Se (2.36 Å). Still in the cell, but no longer within a bond's length of the slab: WSe₂. Its own record lists a doubt.", "r²SCAN": 34.8}, {"member": "a monolayer of WS₂", "note": "In r²SCAN: The Ar is reflected, and keeps 16.41 eV (32.8% of its energy). Knocked out through the back: WS. Once relaxed, the slab's remaining atoms are within 0.8 Å of their places, and no bond between them is broken or new. Its own record lists a doubt.", "r²SCAN": 32.8}]}, {"quantity": "the projectile's greatest depth beneath the host's highest atom, in Å", "methods_and_checks": [{"for": ["a free monolayer of h-BN", "a monolayer of MoS₂", "a monolayer of WSe₂", "a monolayer of WS₂"], "about": "Each value is from one trajectory of a neutral atom into a slab at rest, by Born–Oppenheimer dynamics in VASP in the functional that is named. It hasn't been checked against measurements."}, {"for": ["a free sheet of graphene"], "about": "Each value is from one trajectory of a neutral atom into a slab at rest, by Born–Oppenheimer dynamics in VASP in the functional that is named. In r²SCAN this method passed our check against measured scattering and trapping of noble gases on graphite, which doesn't test damage or sputtering."}], "members": [{"member": "a free monolayer of h-BN", "note": "Its own record lists a doubt.", "r²SCAN": 0.22}, {"member": "a free sheet of graphene", "note": "Its own record lists a doubt.", "r²SCAN": 0.36}, {"member": "a monolayer of MoS₂", "note": "Its own record lists a doubt.", "r²SCAN": 0.25}, {"member": "a monolayer of WSe₂", "note": "Its own record lists a doubt.", "r²SCAN": 0.28}, {"member": "a monolayer of WS₂", "note": "Its own record lists a doubt.", "r²SCAN": 0.18}]}, {"quantity": "the greatest kinetic energy of any of the slab's atoms, in eV", "methods_and_checks": [{"for": ["a free monolayer of h-BN", "a monolayer of MoS₂", "a monolayer of WSe₂", "a monolayer of WS₂"], "about": "Each value is from one trajectory of a neutral atom into a slab at rest, by Born–Oppenheimer dynamics in VASP in the functional that is named. It hasn't been checked against measurements."}, {"for": ["a free sheet of graphene"], "about": "Each value is from one trajectory of a neutral atom into a slab at rest, by Born–Oppenheimer dynamics in VASP in the functional that is named. In r²SCAN this method passed our check against measured scattering and trapping of noble gases on graphite, which doesn't test damage or sputtering."}], "members": [{"member": "a free monolayer of h-BN", "note": "Its own record lists a doubt.", "r²SCAN": 17.35}, {"member": "a free sheet of graphene", "note": "Its own record lists a doubt.", "r²SCAN": 17.33}, {"member": "a monolayer of MoS₂", "note": "Its own record lists a doubt.", "r²SCAN": 20.35}, {"member": "a monolayer of WSe₂", "note": "Its own record lists a doubt.", "r²SCAN": 14.53}, {"member": "a monolayer of WS₂", "note": "Its own record lists a doubt.", "r²SCAN": 14.32}]}, {"quantity": "the potential energy at the step with the greatest force on the projectile, in eV", "methods_and_checks": ["Single points in VASP on structures from one r²SCAN trajectory for each member, counted from the slab at rest and the projectile far away. All the methods share those structures, and what an impact leaves is partly chance, so their agreement doesn't make a jump between members a trend. No such energy has been checked against a measurement."], "members": [{"member": "a free monolayer of h-BN", "note": "Its own record lists a doubt.", "r²SCAN": 21.88, "r²SCAN+rVV10": 21.74, "PBEsol": 20.73, "RPBE": 22.21}, {"member": "a free sheet of graphene", "note": "Its own record lists a doubt.", "r²SCAN": 22.14, "r²SCAN+rVV10": 21.98, "PBEsol": 20.96, "RPBE": 22.5}, {"member": "a monolayer of MoS₂", "note": "Its own record lists a doubt.", "r²SCAN": 35.97, "r²SCAN+rVV10": 35.77, "PBEsol": 34.04, "RPBE": 36.31}, {"member": "a monolayer of WSe₂", "note": "Its own record lists a doubt.", "r²SCAN": 40.01, "r²SCAN+rVV10": 39.81, "PBEsol": 38.16, "RPBE": 40.59}, {"member": "a monolayer of WS₂", "note": "Its own record lists a doubt.", "r²SCAN": 38.83, "r²SCAN+rVV10": 38.63, "PBEsol": 36.99, "RPBE": 39.42}], "agreement": {"margin": 0.2, "all methods": {"on_each_member's_sign": {"agree": 5, "disagree": 0}, "on_each_pair's_order": {"agree": 10, "disagree": 0}}, "r²SCAN+rVV10 against r²SCAN": {"on_each_member's_sign": {"agree": 5, "disagree": 0}, "on_each_pair's_order": {"agree": 10, "disagree": 0}, "mean_difference": -0.18, "mean_absolute_difference_as_percent_of_the_mean_size": 0.6, "mean_absolute_difference_in_changes_between_members_as_percent_of_their_mean_size": 0.3}, "PBEsol against r²SCAN": {"on_each_member's_sign": {"agree": 5, "disagree": 0}, "on_each_pair's_order": {"agree": 10, "disagree": 0}, "mean_difference": -1.59, "mean_absolute_difference_as_percent_of_the_mean_size": 5.0, "mean_absolute_difference_in_changes_between_members_as_percent_of_their_mean_size": 4.2}, "RPBE against r²SCAN": {"on_each_member's_sign": {"agree": 5, "disagree": 0}, "on_each_pair's_order": {"agree": 10, "disagree": 0}, "mean_difference": 0.44, "mean_absolute_difference_as_percent_of_the_mean_size": 1.4, "mean_absolute_difference_in_changes_between_members_as_percent_of_their_mean_size": 1.4}}}, {"quantity": "the lasting energy of the relaxed slab and of all that left it, in eV", "methods_and_checks": ["Single points in VASP on structures from one r²SCAN trajectory for each member, counted from the slab at rest and the projectile far away. All the methods share those structures, and what an impact leaves is partly chance, so their agreement doesn't make a jump between members a trend. No such energy has been checked against a measurement. The periodic cells are small, which can change what leaves and the damage. Such cells were tested against much larger ones with Ar, on a learned potential. Where either cell lost an atom off its top, both lost as many in about 70%. The counts of broken bonds differed by 28% of their mean. Bonds are judged by distance."], "members": [{"member": "a free monolayer of h-BN", "note": "One k-point couples the damage to its periodic images, so each method's value includes +0.00 eV, by which a shifted 2×2 mesh changes r²SCAN's on the same structures. Its own record lists a doubt.", "r²SCAN": 16.3, "r²SCAN+rVV10": 16.38, "PBEsol": 17.0, "RPBE": 15.57}, {"member": "a free sheet of graphene", "note": "One k-point couples the damage to its periodic images, so each method's value includes +0.49 eV, by which a shifted 2×2 mesh changes r²SCAN's on the same structures. Its own record lists a doubt.", "r²SCAN": 15.22, "r²SCAN+rVV10": 15.29, "PBEsol": 16.08, "RPBE": 14.77}, {"member": "a monolayer of MoS₂", "note": "One k-point couples the damage to its periodic images, so each method's value includes +0.04 eV, by which a shifted 2×2 mesh changes r²SCAN's on the same structures. Its own record lists a doubt.", "r²SCAN": 13.24, "r²SCAN+rVV10": 13.58, "PBEsol": 14.53, "RPBE": 12.81}, {"member": "a monolayer of WSe₂", "note": "One k-point couples the damage to its periodic images, so each method's value includes -0.04 eV, by which a shifted 2×2 mesh changes r²SCAN's on the same structures. Its own record lists a doubt.", "r²SCAN": 13.86, "r²SCAN+rVV10": 14.4, "PBEsol": 15.3, "RPBE": 12.45}, {"member": "a monolayer of WS₂", "note": "One k-point couples the damage to its periodic images, so each method's value includes +0.08 eV, by which a shifted 2×2 mesh changes r²SCAN's on the same structures. Its own record lists a doubt.", "r²SCAN": 14.23, "r²SCAN+rVV10": 14.81, "PBEsol": 15.36, "RPBE": 12.92}], "agreement": {"margin": 0.3, "all methods": {"on_each_member's_sign": {"agree": 5, "disagree": 0}, "on_each_pair's_order": {"agree": 7, "disagree": 1, "too_close_to_tell": 2}}, "r²SCAN+rVV10 against r²SCAN": {"on_each_member's_sign": {"agree": 5, "disagree": 0}, "on_each_pair's_order": {"agree": 10, "disagree": 0}, "mean_difference": 0.322, "mean_absolute_difference_as_percent_of_the_mean_size": 2.2, "mean_absolute_difference_in_changes_between_members_as_percent_of_their_mean_size": 19.8}, "PBEsol against r²SCAN": {"on_each_member's_sign": {"agree": 5, "disagree": 0}, "on_each_pair's_order": {"agree": 9, "disagree": 0, "too_close_to_tell": 1}, "mean_difference": 1.08, "mean_absolute_difference_as_percent_of_the_mean_size": 7.4, "mean_absolute_difference_in_changes_between_members_as_percent_of_their_mean_size": 25.5}, "RPBE against r²SCAN": {"on_each_member's_sign": {"agree": 5, "disagree": 0}, "on_each_pair's_order": {"agree": 8, "disagree": 1, "too_close_to_tell": 1}, "mean_difference": -0.866, "mean_absolute_difference_as_percent_of_the_mean_size": 5.9, "mean_absolute_difference_in_changes_between_members_as_percent_of_their_mean_size": 37.7}}}]}